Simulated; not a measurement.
{"material": "amorphous Si₈₅La₁₅ oxide", "family": "silicate, aluminate and oxynitride glasses", "design": {"Al": 0, "Mg": 0, "Sr": 0, "La": 15, "Y": 0, "Sc": 0, "Ta": 0, "Ti": 0, "nitrogen": 0}, "nominal_atomic_percent": {"Si": 29.06, "La": 5.13, "O": 65.81}, "method": "One small cell of this glass, which a learned potential quenched from the melt. r²SCAN in the DFT code relaxed the atoms without spin, in a cell whose volume the potential had set, and HSE06 was run on the result. A gap lies between a cell's highest filled and lowest empty levels at Γ, so tail and defect states count. The formation energy is from the elements' crystals and O₂ and N₂ molecules, with no correction. The quench is many orders of magnitude faster than any real melt's, and the glass has no hydrogen or pores, so a deposited film may be denser or lighter. This composition may crystallise or unmix when it is really melted.", "check_against_measurements": "None of these values has been checked against measurements.", "atoms_in_the_cell": {"La": 4, "O": 52, "Si": 23}, "shows_crystalline_order": false, "formation_energy_ev_per_atom": -3.031, "r2scan_gap_ev": 4.587, "hse06_gap_ev": 6.114, "relaxation": {"converged": true, "steps": 7, "energy_change_ev": -0.099, "largest_force_left_ev_per_angstrom": 0.027}, "structure_from_the_learned_potential": {"cubic_cell_side_angstrom": 10.651, "positions_angstrom": {"La": [[4.62, 4.714, 7.782], [7.771, 10.429, 8.187], [2.088, 8.049, 5.174], [4.99, 6.183, 3.471]], "O": [[10.28, 5.555, 0.151], [1.941, 3.724, 5.7], [9.785, 0.966, 1.528], [2.606, 6.292, 6.834], [2.777, 4.101, 3.226], [6.765, 7.531, 2.97], [5.529, 8.955, 7.696], [7.687, 5.348, 0.074], [2.827, 7.538, 2.974], [7.989, 1.177, 5.753], [7.364, 5.929, 4.815], [0.701, 9.006, 3.067], [0.524, 7.695, 7.516], [2.979, 2.707, 0.992], [4.563, 0.095, 6.162], [2.606, 9.608, 1.216], [2.928, 8.409, 8.309], [4.503, 8.119, 5.319], [0.557, 3.142, 2.012], [2.037, 5.13, 1.046], [6.755, 5.061, 7.226], [7.344, 0.249, 0.819], [9.165, 9.114, 1.627], [9.2, 10.291, 9.845], [1.733, 6.208, 9.371], [10.229, 2.602, 10.27], [9.33, 7.633, 3.898], [0.73, 3.177, 8.004], [6.753, 9.655, 5.431], [1.099, 7.571, 0.895], [8.61, 3.806, 5.794], [9.0, 2.083, 7.872], [9.164, 6.255, 6.594], [2.299, 10.211, 4.975], [9.05, 10.189, 4.053], [3.943, 0.722, 10.355], [8.629, 5.607, 2.524], [4.635, 3.187, 9.555], [2.32, 1.418, 6.841], [4.663, 8.9, 10.233], [4.428, 4.481, 5.192], [3.555, 1.959, 4.603], [8.88, 8.897, 7.17], [6.182, 4.698, 2.197], [5.036, 10.23, 1.843], [6.797, 0.81, 3.375], [4.812, 6.643, 8.878], [5.533, 2.078, 1.264], [10.554, 2.021, 5.789], [9.01, 7.076, 9.064], [8.501, 3.261, 1.525], [9.184, 4.48, 8.741]], "Si": [[9.709, 9.015, 3.141], [9.028, 2.332, 6.213], [1.117, 6.13, 0.212], [3.227, 3.552, 4.693], [8.921, 10.466, 0.751], [6.193, 0.723, 1.859], [3.17, 0.725, 5.611], [8.023, 6.723, 3.523], [9.968, 3.092, 8.786], [7.654, 4.68, 1.587], [1.96, 7.087, 8.056], [1.863, 8.429, 2.023], [8.982, 5.661, 9.84], [4.31, 2.265, 0.161], [9.528, 7.496, 7.557], [4.504, 8.186, 8.792], [1.224, 2.577, 6.582], [4.034, 10.017, 0.574], [5.287, 9.287, 6.064], [2.065, 3.72, 1.81], [9.92, 2.544, 1.215], [7.938, 5.255, 6.193], [7.618, 0.089, 4.566]]}}, "structure_relaxed_by_dft": {"cubic_cell_side_angstrom": 10.651, "positions_angstrom": {"La": [[4.61, 4.757, 7.77], [7.764, 10.382, 8.213], [2.106, 8.011, 5.169], [5.026, 6.211, 3.452]], "O": [[10.296, 5.501, 0.155], [1.935, 3.712, 5.719], [9.749, 0.962, 1.527], [2.633, 6.296, 6.882], [2.722, 4.075, 3.234], [6.807, 7.532, 2.99], [5.545, 8.994, 7.701], [7.696, 5.374, 0.099], [2.824, 7.565, 2.958], [7.977, 1.194, 5.714], [7.426, 5.927, 4.814], [0.705, 9.062, 3.046], [0.542, 7.702, 7.513], [2.972, 2.685, 1.0], [4.571, 0.123, 6.162], [2.59, 9.587, 1.154], [2.935, 8.445, 8.307], [4.501, 8.134, 5.343], [0.539, 3.138, 1.97], [2.065, 5.125, 1.047], [6.775, 5.039, 7.203], [7.311, 0.242, 0.806], [9.135, 9.115, 1.632], [9.181, 10.266, 9.856], [1.746, 6.25, 9.403], [10.185, 2.55, 10.243], [9.376, 7.648, 3.898], [0.697, 3.177, 7.988], [6.757, 9.654, 5.434], [1.046, 7.551, 0.938], [8.655, 3.803, 5.79], [8.973, 2.071, 7.855], [9.202, 6.24, 6.614], [2.292, 10.185, 5.035], [9.034, 10.19, 4.04], [3.954, 0.728, 10.329], [8.678, 5.616, 2.528], [4.611, 3.202, 9.551], [2.324, 1.417, 6.86], [4.696, 8.921, 10.223], [4.394, 4.506, 5.175], [3.526, 1.954, 4.616], [8.883, 8.867, 7.183], [6.213, 4.724, 2.21], [5.0, 10.228, 1.834], [6.767, 0.777, 3.365], [4.83, 6.678, 8.863], [5.52, 2.074, 1.255], [10.56, 1.983, 5.79], [9.054, 7.068, 9.087], [8.497, 3.27, 1.512], [9.162, 4.472, 8.749]], "Si": [[9.721, 9.031, 3.131], [9.033, 2.318, 6.2], [1.12, 6.119, 0.231], [3.207, 3.552, 4.691], [8.886, 10.462, 0.757], [6.158, 0.715, 1.852], [3.159, 0.719, 5.626], [8.072, 6.729, 3.528], [9.937, 3.075, 8.773], [7.682, 4.704, 1.607], [1.978, 7.118, 8.077], [1.852, 8.44, 2.012], [8.991, 5.649, 9.855], [4.299, 2.272, 0.143], [9.559, 7.48, 7.584], [4.507, 8.211, 8.78], [1.218, 2.56, 6.585], [4.023, 10.025, 0.55], [5.282, 9.312, 6.07], [2.053, 3.701, 1.804], [9.9, 2.537, 1.194], [7.968, 5.247, 6.196], [7.606, 0.084, 4.556]]}}, "run_times": ["a learned potential's quench at 7 K/ps in LAMMPS, 4 melts to a run, 4 runs (398 to 400 atoms): 3,167 to 3,330 s each on 4 vCPUs (Intel Xeon).", "a learned potential's quench of 6 small cells in LAMMPS (79 atoms): 201 s on 4 vCPUs (AMD EPYC).", "r²SCAN relaxation, 6 runs (79 atoms): 29 to 82 s each on 16 vCPUs (AMD EPYC, Intel Xeon).", "r²SCAN single point, 6 runs (79 atoms): 8 to 13 s each on 16 vCPUs (AMD EPYC, Intel Xeon).", "HSE06 single point, 6 runs (79 atoms): 14 to 35 s each on 16 vCPUs (AMD EPYC, Intel Xeon)."]}